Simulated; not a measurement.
{"film": "amorphous InGaZnO₄ of low density (5.24 g/cm³)", "defect": "an oxygen vacancy", "series": "Oxygen vacancies in amorphous InGaZnO₄ of low density (5.24 g/cm³), from site to site", "method": "Plane-wave PAW DFT in our DFT code, at the one k-point (¼, ¼, ¼) and at the film's own fixed lattice. r²SCAN found the structures, with the middle of a smooth cutoff at 330 eV in the searches and then at 540 eV. HSE06, DD-PBE0 and HISS are single points at those structures, at 510 eV. DD-PBE0 has 1/ε∞ = 0.307 of exact exchange, by the film's calculated ε∞, and HISS is a double range-separated hybrid. An even number of electrons was relaxed without spin, and then tested for a lower magnetic state in r²SCAN, but in the hybrids only at saddles with a narrow gap. \"HSE06, relaxed\" is no single point, but has each structure converged again in HSE06. At each charge DFT relaxed starting structures about the site, and for a full shell that stayed there a learned potential proposed more. The lowest form at the site was taken, which needn't be the lowest in the cell. Where hops were searched, it then settled, step by step, into any lower minimum that it reaches with its electrons kept, either over less than 0.2 eV or, if that minimum is no hop away, by a way no higher than its lowest hop. Values are for the settled form unless they say otherwise. A vacancy lies at that O site of the perfect film which is left over when all O are matched to those by the least movement, so it can move while trapped electrons stay on some of the same metals. An ionised one often settles at another site, and its main level then includes that move. Annealing, which wasn't done, would let an ionised one find lower sites and the glass close up further about it, and so raise its levels. A hop moves an O or H by over 1.5 Å to another site, or changes what an H is bonded to. It keeps any trapped electrons at every minimum and saddle on its way, and in r²SCAN has a barrier back of at least 0.15 eV. Its barrier is r²SCAN's highest saddle over the start, with no zero-point energy or correction for images. Where it has several, those within 0.1 eV of that one were tested too, and some lower ones, as where its prefactor is large. Its rate adds the waiting time over any of them that lengthens the wait by a quarter or more in some method. An untested one may still be the slowest. A rate is along that one way, and counts no time in any minimum but the start. A hop's end may fall further. A single hop may be undone, so these aren't the activation energies of diffusion. Climbing-image nudged elastic bands (NEBs) ran towards the likeliest neighbouring minima. A saddle was sought at each hump, and any that converged was relaxed down both sides, until saddles, or NEBs with no hump, joined the two ends, or a few rounds had run. The lowest hops found are given, with each sort of end in turn. Rates are from harmonic transition-state theory with quantum modes and no thermal expansion, times Skodje and Truhlar's tunnelling factor for a parabolic barrier. A prefactor is one saddle's rate divided by exp(−barrier/kT), so it includes the zero-point energy, which the barrier leaves out. Every method's rate has r²SCAN's prefactor, in which any other mode within 15 cm⁻¹ of zero counts as 15. The modes are the whole cell's, at the lower cutoff. Structures and charges are r²SCAN's. In, Ga and Zn count as bonded to O within 2.65, 2.35 and 2.5 Å, and to H within 2.45, 2.2 and 2.25. A bond to O is broken or made if it passes that by 0.15 Å on both sides. Coordinates are in Å from the O, the vacant site, the H or the middle of two H.", "film's_making": "The film is modelled by 8 cubic, periodic and stoichiometric cells of 168 atoms, with no surface and no hydrogen of their own. A learned potential cooled each from a melt, at 10 K/ps from 1,900 to 700 K, in a swollen box that it then released, which left it less dense, with wider voids. r²SCAN relaxed the cells to zero pressure, though a cube keeps a shear stress of about 1 GPa, and aged them: it put a vacancy (neutral, and +2) or a proton at each O, or a hydride beside each metal atom, relaxed, undid that and relaxed again, and kept any form that was over 0.04 eV lower with no O–O or metal–metal bond. A wider search can still find lower ones. A sputtered or ALD film isn't made so, and its structure may differ.", "known_errors": "At 34 sites r²SCAN's search was repeated with twice the effort and another seed. Of their 50 lowest barriers, 37 stayed within 0.05 eV. The rest moved by a median of 24%, and three several-fold, mostly as the defect began in another form. At the full cutoff and with opposite finite differences, 12 hops' r²SCAN prefactors moved by 0.08 of a decade (root mean square; 20%), but the harmonic approximation itself wasn't tested. Converged again in cells eight times as large, in r²SCAN at the lower cutoff, 61 barriers moved by 0.10 eV (root mean square; 12% of their mean), and most where the defect rearranges the film widely. Nine more had saddles whose filled level lay over r²SCAN's conduction edge or within 0.3 eV of it, and at least four of those ionised. Even with their electrons kept at the defect, the nine fell by 25% on average (17% in HSE06 at those structures), and two by over 75%. At the same structures, 31 r²SCAN barriers differed in VASP by 0.05 eV (root mean square; 6%). Against the RPA at the same structures, 36 barriers of defects with H were on average 12% lower in r²SCAN, and 7 to 8% in HSE06 and DD-PBE0, while HISS's scattered by 12%. For 24 of bare vacancies, the root mean square difference was 5% in HSE06 and DD-PBE0, 10% in r²SCAN and 14% in HISS. ", "lab_check": "We found no measured barrier or rate that is known to be this defect's, so these values are unchecked. Models of films' anneals and transistors' drift that were built on like calculations have missed their tests against measurements.", "cell": {"atoms": "In24 Ga24 Zn24 O96", "side_Å": 13.11, "film's_density_g/cm³": 5.24}, "site": "cell 2, site 117 (In2Zn2), an O that was chosen at random, apart from its cell's others", "charges": [{"charge": "+2", "start": {"vacant_O_site_in_the_perfect_film": {"its_metals_(and_how_many_O_each_has)": "Zn at 1.99 Å (4 O), Zn at 2.00 Å (4 O), In at 2.05 Å (5 O), In at 2.16 Å (6 O)", "Bader_charge_e": -1.29, "electron's_potential_energy_over_the_mean_at_O_eV": -0.17}}, "search": "12 relaxations at neighbouring places, 41 NEBs and 37 saddles", "hops": [{"hop": "the vacancy moves", "saddles_on_the_way": 2, "film's_change": {"furthest_move": "In by 2.51 Å", "move_over_0.5_Å": "1 In, 3 O and 1 Zn", "bonds_broken": "4 In–O, 1 Ga–O and 3 Zn–O", "bonds_made": "2 In–O, 1 Ga–O and 4 Zn–O"}, "saddle": {"its_unstable_mode_moves_most": "O", "moving_O's_metals": "Zn at 1.84 Å (4 O), Ga at 2.02 Å (5 O), In at 2.10 Å (6 O)", "atoms_within_3.5_Å_of_the_moving_O_xyz": "O 0.00 0.00 0.00; Zn 0.53 0.22 -1.75; Ga 0.77 -0.32 1.84; In -1.93 -0.67 0.50; O -1.04 -0.26 2.45; O 2.00 1.17 1.39; O -1.05 -2.66 0.40; In -1.36 2.65 0.22; O 2.40 0.93 -1.69; O 1.71 -2.00 1.61; O -2.56 -1.15 -1.45; In 0.87 -3.08 -0.20; O 0.51 3.14 -0.44; O -2.86 1.38 0.96; Ga 3.26 0.99 0.05", "imaginary_wavenumber_cm⁻¹": 70}, "end": {"metals_about_the_emptied_site": "In2GaZn"}, "end_over_the_start_eV": {"r²SCAN": 0.23, "HSE06": 0.01, "DD-PBE0": -0.11, "HISS": -0.29, "HSE06, relaxed": 0.02}, "barrier_eV": {"r²SCAN": 1.38, "HSE06": 1.35, "DD-PBE0": 1.34, "HISS": 1.37, "HSE06, relaxed": 1.39}, "barrier's_range_across_methods": {"eV": 0.05, "percent_of_their_mean": 4}, "zero-point_change_eV": 0.02, "other_saddles_that_slow_it": [{"over_r²SCAN's_highest_eV": {"r²SCAN": -0.06, "HSE06": -0.12, "DD-PBE0": -0.13, "HISS": -0.15}, "imaginary_wavenumber_cm⁻¹": 36, "zero-point_change_eV": 0.04, "prefactor_THz": {"100 °C": 0.068, "250 °C": 0.082, "400 °C": 0.089}}], "rates": {"100 °C": {"prefactor_THz": 0.26, "log10_of_the_rate_per_second": {"r²SCAN": -7.5, "HSE06": -6.9, "DD-PBE0": -6.7, "HISS": -7.1, "HSE06, relaxed": -7.4}, "range_in_decades": 0.8}, "250 °C": {"prefactor_THz": 0.28, "log10_of_the_rate_per_second": {"r²SCAN": -2.2, "HSE06": -1.7, "DD-PBE0": -1.5, "HISS": -1.8, "HSE06, relaxed": -2.1}, "range_in_decades": 0.6}, "400 °C": {"prefactor_THz": 0.29, "log10_of_the_rate_per_second": {"r²SCAN": 0.8, "HSE06": 1.2, "DD-PBE0": 1.3, "HISS": 1.1, "HSE06, relaxed": 0.9}, "range_in_decades": 0.5}}, "notes": ["Its rates count the other saddle given too, while the barrier and the prefactor beside them are those of r²SCAN's highest alone. A height over it is from single points at both saddles, as the search left them, with spin tested only at a narrow gap. Relaxed HSE06 takes HSE06's."]}, {"hop": "the vacancy moves", "saddles_on_the_way": 2, "film's_change": {"furthest_move": "O by 2.86 Å", "move_over_0.5_Å": "7 O, 1 In and 1 Zn", "bonds_broken": "3 In–O, 3 Ga–O and 3 Zn–O", "bonds_made": "3 In–O, 2 Ga–O and 6 Zn–O"}, "saddle": {"its_unstable_mode_moves_most": "O", "moving_O's_metals": "Ga at 1.85 Å (4 O), Zn at 1.92 Å (5 O), In at 2.15 Å (5 O), Ga at 2.30 Å (5 O)", "atoms_within_3.5_Å_of_the_moving_O_xyz": "O 0.00 0.00 0.00; Ga 0.51 -1.76 -0.24; Zn -1.64 0.74 0.66; In 0.83 1.72 -0.99; Ga 1.27 0.42 1.87; O 1.07 -1.65 1.65; O -1.29 1.78 -1.49; O -0.28 1.52 2.23; O 2.12 1.59 0.69; O 2.01 -1.41 -1.35; O -2.06 -0.68 2.09; Zn -1.17 0.37 -2.84; O -0.62 -2.83 -1.21; Zn -0.59 -1.97 2.71; O 1.86 1.19 -2.71", "imaginary_wavenumber_cm⁻¹": 46}, "end": {"metals_about_the_emptied_site": "InGaZn"}, "end_over_the_start_eV": {"r²SCAN": -0.33, "HSE06": -0.54, "DD-PBE0": -0.67, "HISS": -0.85, "HSE06, relaxed": -0.49}, "barrier_eV": {"r²SCAN": 1.43, "HSE06": 1.4, "DD-PBE0": 1.4, "HISS": 1.45, "HSE06, relaxed": 1.42}, "barrier's_range_across_methods": {"eV": 0.05, "percent_of_their_mean": 4}, "zero-point_change_eV": 0.0, "other_saddles_that_slow_it": [{"over_r²SCAN's_highest_eV": {"r²SCAN": -0.1, "HSE06": -0.16, "DD-PBE0": -0.19, "HISS": -0.23}, "imaginary_wavenumber_cm⁻¹": 36, "zero-point_change_eV": 0.04, "prefactor_THz": {"100 °C": 0.068, "250 °C": 0.082, "400 °C": 0.089}}], "rates": {"100 °C": {"prefactor_THz": 0.35, "log10_of_the_rate_per_second": {"r²SCAN": -7.9, "HSE06": -7.3, "DD-PBE0": -7.3, "HISS": -8.0, "HSE06, relaxed": -7.7}, "range_in_decades": 0.7}, "250 °C": {"prefactor_THz": 0.37, "log10_of_the_rate_per_second": {"r²SCAN": -2.4, "HSE06": -1.9, "DD-PBE0": -1.9, "HISS": -2.4, "HSE06, relaxed": -2.2}, "range_in_decades": 0.5}, "400 °C": {"prefactor_THz": 0.37, "log10_of_the_rate_per_second": {"r²SCAN": 0.6, "HSE06": 1.0, "DD-PBE0": 1.1, "HISS": 0.7, "HSE06, relaxed": 0.8}, "range_in_decades": 0.4}}, "notes": ["Its rates count the other saddle given too, while the barrier and the prefactor beside them are those of r²SCAN's highest alone. A height over it is from single points at both saddles, as the search left them, with spin tested only at a narrow gap. Relaxed HSE06 takes HSE06's."]}, {"hop": "the vacancy moves", "saddles_on_the_way": 2, "film's_change": {"furthest_move": "O by 2.90 Å", "move_over_0.5_Å": "6 O, 1 In and 1 Ga", "bonds_broken": "3 In–O, 3 Ga–O and 2 Zn–O", "bonds_made": "3 In–O, 1 Ga–O and 3 Zn–O"}, "saddle": {"its_unstable_mode_moves_most": "O", "moving_O's_metals": "Zn at 1.86 Å (4 O), Ga at 1.87 Å (5 O)", "atoms_within_3.5_Å_of_the_moving_O_xyz": "O 0.00 0.00 0.00; Zn 0.04 -1.84 0.28; Ga 1.60 0.56 -0.79; O 2.21 -1.30 -0.55; O 0.96 2.40 -0.60; Ga -1.87 -1.00 -1.76; Ga -0.34 2.76 0.63; O -1.15 -2.53 -1.08; O -0.20 2.02 2.32; O -2.10 2.45 0.26; O 1.93 0.58 -2.63; O -3.26 -0.34 -0.66; O -1.15 -0.07 -3.18; Ga -3.19 1.03 0.53; In 1.07 0.74 3.21", "imaginary_wavenumber_cm⁻¹": 123}, "end": {"metals_about_the_emptied_site": "Ga2Zn"}, "end_over_the_start_eV": {"r²SCAN": -0.26, "HSE06": -0.47, "DD-PBE0": -0.64, "HISS": -0.92, "HSE06, relaxed": -0.43}, "barrier_eV": {"r²SCAN": 1.52, "HSE06": 1.47, "DD-PBE0": 1.41, "HISS": 1.34, "HSE06, relaxed": 1.5}, "barrier's_range_across_methods": {"eV": 0.18, "percent_of_their_mean": 12}, "zero-point_change_eV": 0.06, "rates": {"100 °C": {"prefactor_THz": 0.11, "log10_of_the_rate_per_second": {"r²SCAN": -9.5, "HSE06": -8.8, "DD-PBE0": -8.0, "HISS": -7.1, "HSE06, relaxed": -9.2}, "range_in_decades": 2.4}, "250 °C": {"prefactor_THz": 0.16, "log10_of_the_rate_per_second": {"r²SCAN": -3.5, "HSE06": -3.0, "DD-PBE0": -2.4, "HISS": -1.7, "HSE06, relaxed": -3.2}, "range_in_decades": 1.7}, "400 °C": {"prefactor_THz": 0.18, "log10_of_the_rate_per_second": {"r²SCAN": -0.1, "HSE06": 0.3, "DD-PBE0": 0.7, "HISS": 1.2, "HSE06, relaxed": 0.0}, "range_in_decades": 1.3}}}]}, {"charge": "0", "start": {"vacant_O_site_in_the_perfect_film": {"its_metals_(and_how_many_O_each_has)": "Zn at 1.99 Å (4 O), Zn at 2.00 Å (4 O), In at 2.05 Å (5 O), In at 2.16 Å (6 O)", "Bader_charge_e": -1.29, "electron's_potential_energy_over_the_mean_at_O_eV": -0.17}, "trapped_electrons": {"of_the_highest_filled_level": "In with 4 O has 21% (and gains 0.75 e), Zn with 3 O has 11% (and gains 0.27 e), In with 5 O has 6% (and gains 0.18 e)", "closest_of_those_metals": "In–Zn at 2.73 Å, against 3.31 in the perfect film"}}, "search": "13 relaxations at neighbouring places, 16 NEBs and 20 saddles", "ionising": "It can give electrons to the conduction band. In r²SCAN the lowest such way found has its top 0.79 eV over the start. That is only an upper bound, and has no rate, since the band lies well over its true edge at this k-point. That way is lower than any hop that was found at this charge, so in r²SCAN it would probably ionise first.", "hops": [{"hop": "the vacancy moves", "saddles_on_the_way": 1, "film's_change": {"furthest_move": "O by 3.10 Å", "move_over_0.5_Å": "1 O and 1 In", "bonds_broken": "1 In–O, 1 Ga–O and 2 Zn–O", "bonds_made": "1 In–O and 2 Zn–O"}, "saddle": {"its_unstable_mode_moves_most": "In", "moving_O's_metals": "Ga at 2.02 Å (4 O), Zn at 2.05 Å (4 O), In at 2.06 Å (4 O), Ga at 2.15 Å (5 O)", "atoms_within_3.5_Å_of_the_moving_O_xyz": "O 0.00 0.00 0.00; Ga 1.29 1.55 0.06; Zn 0.75 -1.91 -0.07; In -1.08 0.00 1.75; Ga -0.65 0.02 -2.05; O 1.63 0.88 -1.68; O 0.01 -1.87 -1.92; O -1.22 1.87 -1.88; O -2.28 1.53 1.04; O -2.40 -0.69 -1.85; O 2.72 -1.54 -0.13; Ga 2.89 -0.48 -1.68; Zn -1.90 -2.53 -1.35; Ga -2.45 2.34 -0.60; Zn 1.57 1.19 2.87", "imaginary_wavenumber_cm⁻¹": 183}, "end": {"trapped_electrons": {"in_a_bond_whose_level_is_mixed_with_r²SCAN's_highest_valence_state,_or_lies_under_it": "In with 3 O (and gains 0.47 e), Ga with 3 O (and gains 0.74 e)", "closest_of_those_metals": "In–Ga at 2.65 Å, against 3.61 in the perfect film"}, "metals_about_the_emptied_site": "InGaZn"}, "end_over_the_start_eV": {"r²SCAN": -0.23, "HSE06": -0.15, "DD-PBE0": -0.13, "HISS": -0.09, "HSE06, relaxed": -0.15}, "barrier_eV": {"r²SCAN": 1.63, "HSE06": 1.93, "DD-PBE0": 2.11, "HISS": 2.35, "HSE06, relaxed": 1.97}, "barrier's_range_across_methods": {"eV": 0.72, "percent_of_their_mean": 36}, "zero-point_change_eV": -0.09, "rates": {"100 °C": {"prefactor_THz": 57.0, "log10_of_the_rate_per_second": {"DD-PBE0": -14.8, "HISS": -18.0, "HSE06, relaxed": -12.9}, "range_in_decades": 5.1}, "250 °C": {"prefactor_THz": 37.0, "log10_of_the_rate_per_second": {"DD-PBE0": -6.8, "HISS": -9.1, "HSE06, relaxed": -5.4}, "range_in_decades": 3.7}, "400 °C": {"prefactor_THz": 31.0, "log10_of_the_rate_per_second": {"DD-PBE0": -2.3, "HISS": -4.1, "HSE06, relaxed": -1.3}, "range_in_decades": 2.8}}, "notes": ["At the saddle, in r²SCAN and HSE06, the highest filled level lies over the conduction edge or within 0.3 eV of it, so in a larger cell the band may take its electrons.", "At the saddle, in HSE06, DD-PBE0 and HISS, two electrons are unpaired, though the structure was found without spin."]}]}], "note_on_the_runs": "A run of rough relaxations has up to four, with the time of all and the steps of the longest.", "run_times": ["rough r²SCAN relaxations of a search, in our DFT code, 7 runs (167 atoms): 67 to 417 s each on 8 vCPUs (AMD EPYC).", "rough r²SCAN bands, with their saddles and descents, in our DFT code, 57 runs (167 atoms): 105 to 2,230 s each on 8 vCPUs (AMD EPYC, Intel Xeon).", "r²SCAN saddle search and single point, in our DFT code, 5 runs (167 atoms): 290 to 1,078 s each on 8 vCPUs (AMD EPYC, Intel Xeon).", "single points in HSE06, DD-PBE0, HISS, with the search for lower states, in our DFT code, 8 runs (167 atoms): 38 to 197 s each on one H200.", "HSE06 saddle search and single point, in our DFT code (167 atoms): 33 s on one H100.", "r²SCAN relaxation and single point, in our DFT code, 4 runs (167 atoms): 254 to 308 s each on 8 vCPUs (AMD EPYC).", "HSE06 relaxation and single point, in our DFT code (167 atoms): 21 s on one H100.", "the whole cell's rough r²SCAN force constants, by finite differences, in our DFT code, 6 runs (167 atoms): 167 to 196 s each on one H200.", "HSE06 saddle search and single point, in our DFT code, 3 runs (167 atoms): 29 to 41 s each on one H200.", "HSE06 relaxation and single point, in our DFT code, 3 runs (167 atoms): 21 to 28 s each on one H200.", "the whole cell's rough r²SCAN force constants, by finite differences, in our DFT code, 2 runs (167 atoms): 174 to 181 s each on one H100.", "single points in r²SCAN, HSE06, DD-PBE0, HISS, with the search for lower states, in our DFT code, 5 runs (167 atoms): 40 to 54 s each on one H100."]}